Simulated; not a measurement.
{"material": "Amm2 BaTiO₃(100) on Pnma SrSnO₃(010)", "family": "junctions of semiconductors and insulators", "design": {"substrate": "SrSnO3", "film": "BaTiO3 Amm2", "fit": 1}, "method": "One abrupt interface between two stoichiometric slabs in vacuum, at 0 K, with the film strained to the substrate. Indices are on the axes of each space group's standard setting. Each crystal was relaxed beforehand in r²SCAN+rVV10 in VASP. The learned potential PET-MAD ranked its faces and endings, and with D3 chose the arrangement, and but for magnetic metals and some other magnets set the film's thinning and inner displacements and each slab's far face, which DFT holds as they are. r²SCAN+rVV10 in our DFT code (PAW, 480 eV, dipole correction) relaxed up to 6 Å on each side of the interface, and the same atoms of each slab alone, for up to three pairs of endings. The values are those of the pair with the highest work of separation less the cost of its two cuts, which is the potential's less what the bare slabs gain in DFT. Band edges are those of the unstrained bulk crystals in HSE06, plus any spin–orbit shift from r²SCAN in VASP, lined up by the atoms' potentials in each slab's middle, and followed to the interface along any field there.", "check_against_measurements": {"summary": "The valence offsets were compared with published measurements on 103 pairs, whatever face was measured, and the conduction offsets on 40, many of them derived from measured gaps. They were 0.91 and 0.93 eV off (root mean square). Half of the valence offsets were within 0.38 eV, but 19 missed by over 1 eV, and the worst by 3.9 eV. Sorted afterwards, those with a face that is said to be made neutral by a partly filled plane, or with a warning of a field, did no better than predicting no change, and those with a gap of over 6 eV were about 1.2 eV off. The work and the dipole are unchecked. About a fifth of the library was added after this comparison: most of its magnets, ordered alloys and semimetals, every crystal of over 24 atoms, and those with Pr, Nd or a noble gas.", "properties": {"valence offset": {"bar": "missed, with a mean error in a change of 0.92 eV, against a bar of 0.35 and 1.76 for predicting no change", "least_change_taken_as_resolved": "0.95 eV"}, "conduction offset": {"bar": "missed, with a mean error in a change of 0.70 eV, against a bar of 0.35 and 1.42 for predicting no change", "least_change_taken_as_resolved": "0.95 eV"}}}, "warnings": ["Nothing tests how far the two crystals would react in time, or whether this interface could be grown. Other faces, endings or oxygen contents can give very different values."], "substrate": {"formula": "SrSnO3", "space_group": "Pnma", "lattice_lengths_A": [5.719, 8.081, 5.718], "face": "(010)", "cells_in_the_ending": 1, "outer_planes_before_relaxing": "Sr₂O₂, Sn₂O₂ at 1.9 Å, O₂ at 2.3 Å", "on_the_relaxed_bare_face": "each element's outermost atom lies at a depth of 0.0 Å for O, 0.2 Å for Sr and 2.0 Å for Sn", "hse06_gap_eV": 3.57, "r2scan_rvv10_gap_without_spin_orbit_coupling_eV": 2.65, "spin_orbit_coupling_included": true, "bare_ionisation_energy_eV": 5.35, "bare_electron_affinity_eV": 1.78}, "film": {"formula": "BaTiO3", "space_group": "Amm2", "lattice_lengths_A": [3.972, 5.668, 5.683], "face": "(100)", "cells_in_the_ending": 1, "outer_planes_before_relaxing": "TiO₂, BaO at 2.0 Å", "on_the_relaxed_bare_face": "each element's outermost atom lies at a depth of 0.0 Å for O, 0.1 Å for Ti and 1.9 Å for Ba", "note": "The lattice lengths are the unstrained crystal's, and the bare levels the strained film's.", "hse06_gap_eV": 3.52, "r2scan_rvv10_gap_without_spin_orbit_coupling_eV": 2.44, "spin_orbit_coupling_included": true, "bare_ionisation_energy_eV": 7.46, "bare_electron_affinity_eV": 3.95}, "fit": "2 cells of BaTiO₃(100) on 1 of SrSnO₃(010), with [001] along [001], in 32.7 Å² and 100 atoms; the film is strained by +0.9% and +0.6% in the plane and −0.3% along its normal", "values": {"valence_offset_eV": 0.43, "conduction_offset_eV": 0.37, "work_of_separation_J_per_m2": 2.97, "shortest_distance_across_A": 1.92, "interface_dipole_eV": 2.55, "alignment": "staggered (type II), with the lower conduction edge in SrSnO₃ and the higher valence edge in BaTiO₃"}, "standard_errors": {}, "definitions": {"valence_offset_eV": "The film's valence edge less the substrate's.", "conduction_offset_eV": "The film's conduction edge less the substrate's.", "work_of_separation_J_per_m2": "The energy to part the interface into two relaxed slabs, with the film still strained.", "shortest_distance_across_A": "The shortest distance between an atom of the substrate and one of the film.", "interface_dipole_eV": "How far joining raises the film's levels against the substrate's, from where a common vacuum level puts them."}, "search": ["the learned potential PET-MAD, with D3's dispersion, relaxed 128 placings of 4 pairs of endings, and has a work of separation of 3.05 J/m² for this one", "SrSnO₃ ends, before relaxing and in one cell of its face, in Sr₂O₂, Sn₂O₂ at 1.9 Å, O₂ at 2.3 Å", "BaTiO₃ ends, before relaxing and in one cell of its face, in TiO₂, BaO at 2.0 Å"], "other_endings": ["in the same DFT with SrSnO₃ ending in Sn₂O₂, O₂ at 0.6 Å, Sr₂O₂ at 2.3 Å and BaTiO₃ ending in BaO, TiO₂ at 2.0 Å, which ranks 0.30 J/m² behind: valence offset +0.25 eV, conduction offset +0.20 eV, dipole −2.91 eV and work of separation 2.66 J/m², with a bare ionisation energy of 7.12 eV for SrSnO₃, a bare ionisation energy of 3.96 eV for BaTiO₃ and O–Sn nearest across (its joined cell's furthest atom, of O, moved 0.20 Å)", "in the same DFT with SrSnO₃ ending in Sn₂O₂, O₂ at 0.6 Å, Sr₂O₂ at 2.3 Å, which ranks 0.58 J/m² behind: valence offset −0.21 eV, conduction offset −0.27 eV, dipole +0.13 eV and work of separation 2.38 J/m², with a bare ionisation energy of 7.12 eV for SrSnO₃ and Ti–O nearest across (its joined cell's furthest atom, of O, moved 0.63 Å)"], "bonding": "shortest distance across 1.92 Å (Ti–O, the film's atom first); contacts within 1.17 times their covalent radii and 0.7 Å of both atoms' shortest: Ti–O 6.1 per nm² at 1.92–1.93 Å, O–Sr 24.5 per nm² at 2.63–2.86 Å", "structure": {"cell_A": [[5.718, 0.0, 0.0], [0.0, 5.719, 0.0], [0.0, 0.0, 51.2]], "symbols": "O O Sn Sn O O Sr Sr O O O O Sn Sn O O Sr Sr O O O O Sn Sn O O Sr Sr O O O O Sn Sn O O Sr Sr O O O O Sn Sn O O Sr Sr O O Ba O Ti O O Ba O Ti O O Ba O Ti O O Ba O Ti O O Ba O Ti O O Ba O Ti O O Ba O Ti O O Ba O Ti O O Ba O Ti O O Ba O Ti O O", "substrate_atoms": 50, "positions_from_the_learned_potential_A": [[1.21, 1.62, 6.58], [1.65, 4.48, 6.59], [0.05, 5.7, 6.83], [2.81, 2.83, 6.83], [4.41, 4.16, 7.03], [4.17, 1.3, 7.03], [2.9, 5.59, 8.75], [5.68, 2.73, 8.75], [2.5, 2.91, 8.83], [0.36, 0.06, 8.83], [4.09, 1.23, 10.55], [4.48, 4.09, 10.54], [2.86, 2.86, 10.84], [5.72, 0.0, 10.84], [1.62, 4.47, 11.11], [1.24, 1.62, 11.11], [2.83, 0.15, 12.85], [0.03, 3.01, 12.85], [3.24, 2.79, 12.85], [5.34, 5.65, 12.85], [1.24, 1.62, 14.59], [1.62, 4.47, 14.59], [0.0, 0.0, 14.87], [2.86, 2.86, 14.87], [4.48, 4.1, 15.16], [4.1, 1.24, 15.16], [2.89, 5.57, 16.89], [5.69, 2.71, 16.89], [2.48, 2.93, 16.89], [0.38, 0.07, 16.89], [4.1, 1.24, 18.63], [4.48, 4.1, 18.63], [2.86, 2.86, 18.91], [0.0, 0.0, 18.91], [1.62, 4.47, 19.2], [1.24, 1.62, 19.2], [2.83, 0.15, 20.92], [0.03, 3.01, 20.92], [3.23, 2.79, 20.93], [5.35, 5.64, 20.94], [1.2, 1.66, 22.74], [1.66, 4.52, 22.75], [5.7, 0.0, 22.94], [2.87, 2.86, 22.94], [4.52, 4.07, 23.21], [4.06, 1.21, 23.21], [2.86, 5.58, 24.99], [5.71, 2.72, 24.99], [2.63, 2.92, 24.98], [0.23, 0.07, 24.99], [5.65, 2.84, 44.57], [2.9, 2.82, 44.62], [2.75, 2.83, 42.74], [1.46, 1.42, 42.73], [1.46, 4.23, 42.73], [5.66, 2.83, 40.7], [2.9, 2.82, 40.71], [2.72, 2.84, 38.75], [1.47, 1.43, 38.75], [1.48, 4.2, 38.75], [5.66, 2.83, 36.77], [2.9, 2.82, 36.77], [2.72, 2.84, 34.79], [1.47, 1.43, 34.79], [1.48, 4.2, 34.79], [5.66, 2.83, 32.81], [2.9, 2.82, 32.81], [2.72, 2.82, 30.82], [1.49, 1.43, 30.82], [1.48, 4.22, 30.82], [5.67, 2.79, 28.85], [2.92, 2.85, 28.87], [2.82, 2.68, 26.86], [1.46, 1.44, 26.95], [1.39, 4.29, 26.94], [2.79, 5.7, 44.57], [0.04, 5.68, 44.62], [5.61, 5.69, 42.74], [4.31, 4.28, 42.73], [4.32, 1.37, 42.73], [2.8, 5.69, 40.7], [0.04, 5.68, 40.71], [5.58, 5.7, 38.75], [4.33, 4.29, 38.75], [4.34, 1.34, 38.75], [2.8, 5.69, 36.77], [0.04, 5.68, 36.77], [5.58, 5.7, 34.79], [4.33, 4.29, 34.79], [4.34, 1.34, 34.79], [2.8, 5.69, 32.81], [0.04, 5.68, 32.81], [5.57, 5.68, 30.82], [4.35, 4.29, 30.84], [4.34, 1.36, 30.85], [2.83, 5.65, 28.85], [5.7, 5.71, 28.86], [0.02, 5.54, 26.86], [4.33, 4.32, 26.77], [4.24, 1.46, 26.77]], "relaxed_positions_A": [[1.21, 1.62, 6.58], [1.65, 4.48, 6.59], [0.05, 5.7, 6.83], [2.81, 2.83, 6.83], [4.41, 4.16, 7.03], [4.17, 1.3, 7.03], [2.9, 5.59, 8.75], [5.68, 2.73, 8.75], [2.5, 2.91, 8.83], [0.36, 0.06, 8.83], [4.09, 1.23, 10.55], [4.48, 4.09, 10.54], [2.86, 2.86, 10.84], [5.72, 0.0, 10.84], [1.62, 4.47, 11.11], [1.24, 1.62, 11.11], [2.83, 0.15, 12.85], [0.03, 3.01, 12.85], [3.24, 2.79, 12.85], [5.34, 5.65, 12.85], [1.24, 1.62, 14.59], [1.62, 4.47, 14.59], [0.0, 0.0, 14.87], [2.86, 2.86, 14.87], [4.48, 4.1, 15.16], [4.1, 1.24, 15.16], [2.89, 5.57, 16.89], [5.69, 2.71, 16.89], [2.48, 2.93, 16.89], [0.38, 0.07, 16.89], [4.1, 1.24, 18.63], [4.48, 4.1, 18.63], [2.86, 2.86, 18.91], [0.0, 0.0, 18.91], [1.62, 4.47, 19.2], [1.24, 1.62, 19.2], [2.83, 0.15, 20.94], [0.03, 3.01, 20.94], [3.23, 2.79, 20.93], [5.35, 5.65, 20.93], [1.21, 1.65, 22.72], [1.65, 4.51, 22.73], [5.7, 0.0, 22.94], [2.87, 2.86, 22.94], [4.52, 4.06, 23.19], [4.05, 1.2, 23.19], [2.86, 5.58, 25.0], [5.72, 2.72, 25.0], [2.62, 2.92, 24.97], [0.24, 0.07, 24.97], [5.65, 2.83, 44.56], [2.9, 2.81, 44.62], [2.75, 2.83, 42.73], [1.46, 1.41, 42.72], [1.46, 4.22, 42.72], [5.66, 2.83, 40.69], [2.9, 2.81, 40.7], [2.72, 2.83, 38.74], [1.47, 1.43, 38.74], [1.48, 4.19, 38.74], [5.66, 2.83, 36.76], [2.9, 2.82, 36.76], [2.72, 2.83, 34.78], [1.47, 1.43, 34.78], [1.48, 4.19, 34.78], [5.66, 2.83, 32.8], [2.9, 2.82, 32.8], [2.72, 2.82, 30.82], [1.49, 1.42, 30.81], [1.48, 4.21, 30.82], [5.68, 2.79, 28.85], [2.92, 2.84, 28.85], [2.82, 2.68, 26.87], [1.46, 1.44, 26.94], [1.39, 4.29, 26.93], [2.79, 5.69, 44.56], [0.04, 5.67, 44.62], [5.61, 5.69, 42.73], [4.32, 4.27, 42.72], [4.32, 1.36, 42.72], [2.8, 5.69, 40.69], [0.04, 5.67, 40.7], [5.58, 5.69, 38.74], [4.33, 4.29, 38.74], [4.34, 1.34, 38.74], [2.8, 5.68, 36.76], [0.04, 5.67, 36.76], [5.58, 5.69, 34.78], [4.33, 4.29, 34.78], [4.34, 1.34, 34.78], [2.8, 5.68, 32.8], [0.04, 5.67, 32.8], [5.57, 5.68, 30.83], [4.34, 4.28, 30.84], [4.34, 1.35, 30.84], [2.84, 5.65, 28.85], [5.7, 5.7, 28.85], [0.02, 5.54, 26.87], [4.33, 4.32, 26.77], [4.24, 1.46, 26.77]], "largest_force_eV_per_A": 0.035}, "run_times": ["structure search with the learned potential PET-MAD and D3 (100 atoms): 364 s on 16 vCPUs (AMD EPYC).", "r²SCAN+rVV10 potentials and edges of a bulk crystal in our DFT code, 2 runs (5 to 20 atoms): 15 to 17 s each on 16 vCPUs (AMD EPYC, Intel Xeon).", "HSE06 band edges of a bulk crystal in our DFT code (20 atoms): 12 s on 60 vCPUs (AMD EPYC).", "HSE06 band edges of a bulk crystal in our DFT code (5 atoms): 19 s on 16 vCPUs (Intel Xeon).", "r²SCAN+rVV10 relaxation of a slab in our DFT code, 7 runs (50 to 100 atoms): 63 to 538 s each on 16 vCPUs (AMD EPYC, Intel Xeon).", "r²SCAN+rVV10 single point of a slab in our DFT code, 7 runs (50 to 100 atoms): 16 to 113 s each on 16 vCPUs (AMD EPYC, Intel Xeon)."]}